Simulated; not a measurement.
{"formula": "Hf4Rh7Sn6", "space_group": "Im-3m", "property": "Bader charges", "method": {"name": "r²SCAN, with Bader's analysis of the density", "program": "our DFT code", "known_error": "In our tests on over 100 crystals, our DFT code's and VASP's mean charges of an element differed by 0.01 e in the median, and by about 0.3 e at most, in perchlorates, where our DFT code's match a calculation with all the electrons."}, "notes": ["A Bader charge is not an oxidation state: in a salt it's usually smaller, and in an alloy it also counts how the atoms share the space.", "Our own script averages the atoms' charges, and gives any maximum of the density on a bond between two like atoms of a non-metal or metalloid to those atoms.", "Electrons between the atoms, as in an electride, count as an atom's unless the density has a maximum there.", "The values leave out spin–orbit coupling."], "structure": {"cell": {"a": 8.504}, "sites": [["Hf", "8c", 0.25, 0.25, 0.25], ["Rh", "2a", 0, 0, 0], ["Rh", "12d", 0.25, 0, 0.5], ["Sn", "12e", 0.3114, 0, 0]], "relaxed_in": "r²SCAN", "starting_structure": "a guess, made by putting other elements into a known structure and scaling its cell"}, "values": {"mean_charges_e": {"Hf": 1.69, "Rh": -0.98, "Sn": 0.02}, "mean_basin_volumes_Å3": {"Hf": 14.6, "Rh": 19.1, "Sn": 19.2}}, "ground_state": {"method": "r²SCAN", "program": "our DFT code", "energy_above_hull_meV_per_atom": 142, "magnetic_order": "none"}, "run_times": {"this_property": ["Our DFT code, r²SCAN single point with Bader charges (17 atoms, 7×7×7 k-mesh): 69 s on 4 vCPUs (Intel Xeon)."]}}